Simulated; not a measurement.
{"formula": "Ti4Mo3", "space_group": "C2/m", "property": "magnetic ground state among collinear orders", "method": {"name": "r²SCAN", "program": "dft", "known_error": "On metals with no moment on V to Ni or in an f shell in our tests, it told rightly whether a magnet has a net moment or is an antiferromagnet in 4 of 7, gave moments to 7 of 18 that have no magnetic order, and made weak magnets' moments several times too large. Its competing phases and elements may have used any of our builds. Put on one zero, their energies agreed within 0.13 meV per atom in nine of ten, but about one magnetic run in fifty ended in another state."}, "notes": ["The moments are spins alone, and a site's is that within a sphere whose radius is about 0.4 of its atom's shortest bond.", "A label such as Ti1 counts that element's sites, in the structure's order.", "The polarisation is averaged over about 0.1 eV."], "caution": "Some of these results are doubtful; see the notes after them.", "values": {"magnetic_order": "ferromagnetic", "kind_of_order_is_decided_in_this_method": false, "net_moment_μB_per_formula_unit": 0.43, "magnetisation_T": 0.044, "site_moments_μB": {"Ti1": 0.15}, "spin_polarisation_at_fermi_level_percent": 6, "list_of_orders": [{"order": "parallel spins", "energy_meV_per_magnetic_atom": 0}, {"order": "no moments", "energy_meV_per_magnetic_atom": 1.5}]}, "structure": {"cell": {"a": 9.621, "b": 4.459, "c": 5.285, "beta": 96.7}, "sites": [["Ti", "4i", 0.2767, 0, 0.1657], ["Ti", "4i", 0.4211, 0, 0.7146], ["Mo", "2a", 0, 0, 0], ["Mo", "4i", 0.1345, 0, 0.5868]], "relaxed_in": "r²SCAN", "starting_structure": "a guess, made by putting other elements into another crystal's structure, and relaxing or resizing it with learned potentials"}, "ground_state": {"method": "r²SCAN", "program": "dft", "energy_above_hull_meV_per_atom": 9}, "notes_on_the_results": {"notes": ["By their coarse meshes of k-points, the list's energies can be several meV off.", "The magnetic order is undecided, since the lowest states are too close to rank with confidence. One of them has no moments, and the values are for another. DFT often gives a metal weak moments that the real one lacks, so this one's may not be real.", "This is the lowest state found from 13 collinear starts. The list's distances and energies, per magnetic atom, are from rougher runs with fewer k-points, on the structure relaxed from parallel spins. With the two compared states relaxed and with the full k-points, the best other state lies 1.1 meV per magnetic atom higher. The atoms that count as magnetic here are half of the Ti."]}}